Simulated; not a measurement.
{"material": "Pm-3m TmMg(100) on P-3m1 SrMg₂As₂(0001)", "family": "metals on semiconductors and insulators", "design": {"substrate": "SrMg2As2", "film": "TmMg", "fit": 1}, "method": "One abrupt interface between two stoichiometric slabs in vacuum, at 0 K, with the film strained to the substrate. Indices are on the axes of each space group's standard setting. Each crystal was relaxed beforehand in r²SCAN+rVV10 in VASP. The learned potential PET-MAD ranked its faces and endings, and with D3 chose the arrangement, and but for magnetic metals and some other magnets set the film's thinning and inner displacements and each slab's far face, which DFT holds as they are. r²SCAN+rVV10 in our DFT code (PAW, 480 eV, dipole correction) relaxed up to 6 Å on each side of the interface, and the same atoms of each slab alone, for up to three pairs of endings. The values are those of the pair with the highest work of separation less the cost of its two cuts, which is the potential's less what the bare slabs gain in DFT. Band edges are those of the unstrained bulk crystals in HSE06, plus any spin–orbit shift from r²SCAN in VASP, lined up by the atoms' potentials in each slab's middle, and followed to the interface along any field there.", "check_against_measurements": {"summary": "The barriers were compared with published measurements on 249 pairs, whatever face was measured and with a pair's two barriers related by its measured gap, and were 0.45 eV off for electrons and 0.53 for holes (root mean square), with the largest misses on wide gaps. Their differences between two substrates under one metal beat predicting none, though for electrons only narrowly without the gaps of over 5 eV, but those between two metals on one substrate didn't: they were 0.44 eV off against 0.38, though 70% of those measured at 0.2 eV or more had the right sign. The works were compared with those of 62 pairs, mostly from liquid drops on ceramics or glass and then raised by 28% (the median by which the solid metals' calculated surface energies exceed their liquids' measured surface tensions), and were 0.76 J/m² too high on average, most of all on nitrides, SiC and diamond, and their differences were worse than predicting none (1.04 against 0.54 J/m²). The dipole is unchecked. Where two metals' barriers were calculated to differ by 0.65 eV or more, the measured difference was typically a third of that, so a ranking of metals is the calculation's, and may not hold in real contacts. The 25 electron barriers that were calculated at 0.6 eV or less, with 1.5 eV or more for holes, were 0.5 eV too low on average. About a fifth of the library was added after this comparison: most of its magnets, ordered alloys and semimetals, every crystal of over 24 atoms, and those with Pr, Nd or a noble gas. Eleven electron barriers with those metals, seven of them Cr's, were then 0.77 eV off, or 0.43 without Cr on BN, which was 2.2 eV too low. Three more were stopped unfinished.", "properties": {"electron barrier": {"bar": "missed, with an error in a change of substrate of 0.63 eV, against a bar of 0.40 and 1.31 for predicting no change", "least_change_taken_as_resolved": "0.65 eV"}, "hole barrier": {"bar": "missed, with an error in a change of substrate of 0.80 eV, against a bar of 0.40 and 1.71 for predicting no change", "least_change_taken_as_resolved": "0.8 eV"}}, "failed": {"a barrier's change between two metals on one substrate": "an error of 0.44 eV, against a bar of 0.40 and 0.38 for predicting no change", "work of separation": "an error in a change of 1.04 J/m², against a bar of 0.45 and 0.54 for predicting no change"}}, "known_limit": "Against measurements of liquid metals on crystals with a gap, this method's works of separation did worse than predicting no change. They are those of ideal, clean faces, and can be many times the measured ones, above all on diamond, SiC and nitrides. Where our DFT code holds a lanthanide's 4f shell in the core, it uses pslibrary's PAW files with an added f projector. That projector was set by agreement with VASP, so a repeat in VASP isn't wholly independent.", "warnings": ["The 4f electrons of Tm are held in the core, as for a trivalent atom, by pslibrary's PAW files with an added f projector that was set by agreement with VASP.", "Nothing tests how far the two crystals would react in time, or whether this interface could be grown. Other faces, endings or oxygen contents can give very different values."], "substrate": {"formula": "SrMg2As2", "space_group": "P-3m1", "lattice_lengths_A": [4.402, 4.402, 7.389], "face": "(0001)", "cells_in_the_ending": 1, "outer_planes_before_relaxing": "Mg, As at 0.8 Å, Sr at 2.7 Å", "on_the_relaxed_bare_face": "each element's outermost atom lies at a depth of 0.0 Å for Mg, 0.6 Å for As and 2.6 Å for Sr", "hse06_gap_eV": 1.86, "r2scan_rvv10_gap_without_spin_orbit_coupling_eV": 1.7, "spin_orbit_coupling_included": true, "bare_ionisation_energy_eV": 4.18, "bare_electron_affinity_eV": 2.33}, "film": {"formula": "TmMg", "space_group": "Pm-3m", "lattice_lengths_A": [3.736, 3.736, 3.736], "face": "(100)", "cells_in_the_ending": 1, "outer_planes_before_relaxing": "Tm, Mg at 1.9 Å", "on_the_relaxed_bare_face": "each element's outermost atom lies at a depth of 0.0 Å for Tm and 1.8 Å for Mg", "note": "The lattice lengths are the unstrained crystal's, and the bare levels the strained film's.", "bare_work_function_eV": 3.13}, "fit": "6 cells of TmMg(100) on 5 of SrMg₂As₂(0001), with [001] along [1-100], in 83.9 Å² and 123 atoms; the film is strained by +2.0% and −1.8% in the plane and −0.1% along its normal", "values": {"electron_barrier_eV": 0.34, "hole_barrier_eV": 1.52, "work_of_separation_J_per_m2": 1.6, "shortest_distance_across_A": 2.98, "interface_dipole_eV": 0.47}, "standard_errors": {}, "definitions": {"electron_barrier_eV": "The substrate's conduction edge less the Fermi level.", "hole_barrier_eV": "The Fermi level less the substrate's valence edge.", "work_of_separation_J_per_m2": "The energy to part the interface into two relaxed slabs, with the film still strained.", "shortest_distance_across_A": "The shortest distance between an atom of the substrate and one of the film.", "interface_dipole_eV": "How far joining raises the film's levels against the substrate's, from where a common vacuum level puts them."}, "search": ["the learned potential PET-MAD, with D3's dispersion, relaxed 32 placings of 2 pairs of endings, and has a work of separation of 1.57 J/m² for this one", "SrMg₂As₂ ends, before relaxing and in one cell of its face, in Mg, As at 0.8 Å, Sr at 2.7 Å", "TmMg ends, before relaxing and in one cell of its face, in Tm, Mg at 1.9 Å", "the potential has no spin, and was given Y in place of Tm"], "other_endings": ["in the same DFT with TmMg ending in Mg, Tm at 1.9 Å, which ranks 0.56 J/m² behind: electron barrier 0.81 eV, hole barrier 1.05 eV, dipole +0.41 eV and work of separation 1.06 J/m², with a bare work function of 3.55 eV for TmMg and Mg–As nearest across (its joined cell's furthest atom, of Mg, moved 0.39 Å)"], "bonding": "shortest distance across 2.98 Å (Tm–As, the film's atom first); contacts within 1.17 times their covalent radii and 0.7 Å of both atoms' shortest: Tm–As 6.0 per nm² at 2.98–3.05 Å, Tm–Mg 19.1 per nm² at 3.00–3.64 Å", "structure": {"cell_A": [[0.0, 7.624, 0.0], [-11.005, -3.812, 0.0], [0.0, 0.0, 50.4]], "symbols": "Mg As Sr As Mg Mg As Sr As Mg Mg As Sr As Mg Mg As Sr As Mg Mg As Sr As Mg Mg As Sr As Mg Mg As Sr As Mg Mg As Sr As Mg Mg As Sr As Mg Mg As Sr As Mg Mg As Sr As Mg Mg As Sr As Mg Mg As Sr As Mg Mg As Sr As Mg Mg As Sr As Mg Mg Tm Mg Tm Mg Tm Mg Tm Mg Tm Mg Tm Mg Tm Mg Tm Mg Tm Mg Tm Mg Tm Mg Tm Mg Tm Mg Tm Mg Tm Mg Tm Mg Tm Mg Tm Mg Tm Mg Tm Mg Tm Mg Tm Mg Tm Mg Tm", "substrate_atoms": 75, "positions_from_the_learned_potential_A": [[-6.61, 1.27, 7.35], [-8.81, 2.54, 7.94], [-8.8, 0.0, 9.95], [-6.6, 1.27, 11.87], [-8.8, 2.54, 12.68], [-6.6, 1.27, 14.57], [-8.8, 2.54, 15.38], [-8.8, -0.0, 17.32], [-6.6, 1.27, 19.26], [-8.8, 2.54, 20.06], [-6.6, 1.27, 21.96], [-8.81, 2.53, 22.81], [-8.81, -0.01, 24.67], [-6.54, 1.29, 26.93], [-8.8, 2.61, 27.08], [-2.21, 1.27, 7.35], [-4.4, 2.54, 7.94], [-4.4, 0.0, 9.95], [-2.2, 1.27, 11.87], [-4.4, 2.54, 12.68], [-2.2, 1.27, 14.57], [-4.4, 2.54, 15.38], [-4.4, -0.0, 17.32], [-2.2, 1.27, 19.26], [-4.4, 2.54, 20.06], [-2.2, 1.27, 21.96], [-4.39, 2.54, 22.79], [-4.44, 0.02, 24.69], [-2.06, 1.21, 26.62], [-4.0, 2.61, 27.47], [-4.41, 5.09, 7.35], [-6.61, -1.27, 7.94], [-6.6, 3.82, 9.95], [-4.4, 5.08, 11.87], [-6.6, -1.27, 12.68], [-4.4, 5.08, 14.57], [-6.6, -1.27, 15.38], [-6.6, 3.81, 17.32], [-4.4, 5.08, 19.26], [-6.6, -1.27, 20.06], [-4.4, 5.08, 21.96], [-6.6, -1.27, 22.79], [-6.57, 3.81, 24.64], [-4.54, 5.02, 26.61], [-6.72, -1.28, 27.44], [-8.81, -2.54, 7.35], [-0.0, 2.54, 7.94], [-11.0, -3.81, 9.95], [-8.8, -2.54, 11.87], [-0.0, 2.54, 12.68], [-8.8, -2.54, 14.57], [-0.0, 2.54, 15.38], [0.0, 0.0, 17.32], [-8.8, -2.54, 19.26], [-0.0, 2.54, 20.06], [-8.8, -2.54, 21.96], [-11.0, -1.27, 22.79], [-0.04, -0.01, 24.64], [-8.81, -2.53, 26.55], [-10.89, -1.28, 27.45], [-0.0, 5.09, 7.35], [-2.2, 6.36, 7.94], [-2.2, 3.82, 9.95], [-0.0, 5.08, 11.87], [-2.2, 6.35, 12.68], [-0.0, 5.08, 14.57], [-2.2, 6.35, 15.38], [-2.2, 3.81, 17.32], [-0.0, 5.08, 19.26], [-2.2, 6.35, 20.06], [-0.0, 5.08, 21.96], [-2.21, 6.35, 22.79], [-2.18, 3.83, 24.69], [-0.06, 5.11, 26.93], [-2.6, 6.42, 27.47], [-3.29, 2.7, 43.05], [-1.46, 0.79, 41.05], [-3.29, 2.7, 39.11], [-1.46, 0.79, 37.2], [-3.29, 2.7, 35.33], [-1.47, 0.81, 33.4], [-3.36, 2.7, 31.45], [-1.61, 0.89, 29.57], [-3.29, -1.11, 43.05], [-1.46, 4.6, 41.05], [-3.29, -1.12, 39.11], [-1.46, 4.6, 37.2], [-3.29, -1.11, 35.33], [-1.45, 4.59, 33.38], [-3.23, -1.1, 31.45], [-1.32, 4.57, 29.62], [-6.96, 2.7, 43.05], [-5.13, 0.79, 41.05], [-6.96, 2.7, 39.11], [-5.13, 0.79, 37.2], [-6.96, 2.7, 35.33], [-5.15, 0.78, 33.38], [-7.0, 2.75, 31.47], [-5.29, 0.75, 29.61], [-6.96, -1.11, 43.05], [-5.13, 4.6, 41.05], [-6.96, -1.12, 39.11], [-5.13, 4.6, 37.2], [-6.96, -1.11, 35.33], [-5.13, 4.62, 33.39], [-6.99, -1.16, 31.47], [-4.99, 4.7, 29.58], [-10.63, 2.7, 43.05], [-8.8, 0.79, 41.05], [-10.63, 2.7, 39.11], [-8.8, 0.79, 37.2], [-10.63, 2.7, 35.33], [-8.8, 0.78, 33.37], [-10.59, 2.75, 31.46], [-8.8, 0.68, 29.49], [-10.63, -1.11, 43.05], [-8.8, -3.02, 41.05], [-10.63, -1.12, 39.11], [-8.8, -3.02, 37.2], [-10.63, -1.11, 35.33], [-8.8, -3.01, 33.44], [-10.61, -1.17, 31.47], [-8.8, -2.92, 29.54]], "relaxed_positions_A": [[-6.61, 1.27, 7.35], [-8.81, 2.54, 7.94], [-8.8, 0.0, 9.95], [-6.6, 1.27, 11.87], [-8.8, 2.54, 12.68], [-6.6, 1.27, 14.57], [-8.8, 2.54, 15.38], [-8.8, 0.0, 17.32], [-6.6, 1.27, 19.26], [-8.8, 2.54, 20.06], [-6.6, 1.27, 21.96], [-8.8, 2.53, 22.79], [-8.8, 0.01, 24.72], [-6.53, 1.27, 26.87], [-8.8, 2.62, 27.33], [-2.21, 1.27, 7.35], [-4.4, 2.54, 7.94], [-4.4, 0.0, 9.95], [-2.2, 1.27, 11.87], [-4.4, 2.54, 12.68], [-2.2, 1.27, 14.57], [-4.4, 2.54, 15.38], [-4.4, 0.0, 17.32], [-2.2, 1.27, 19.26], [-4.4, 2.54, 20.06], [-2.2, 1.27, 21.96], [-4.4, 2.54, 22.78], [-4.43, 0.01, 24.71], [-2.06, 1.22, 26.64], [-4.04, 2.61, 27.5], [-4.41, 5.09, 7.35], [-6.61, -1.27, 7.94], [-6.6, 3.82, 9.95], [-4.4, 5.08, 11.87], [-6.6, -1.27, 12.68], [-4.4, 5.08, 14.57], [-6.6, -1.27, 15.38], [-6.6, 3.81, 17.32], [-4.4, 5.08, 19.26], [-6.6, -1.27, 20.06], [-4.4, 5.08, 21.96], [-6.61, -1.27, 22.78], [-6.59, 3.79, 24.69], [-4.54, 5.03, 26.64], [-6.71, -1.26, 27.48], [-8.81, -2.54, 7.35], [-0.0, 2.54, 7.94], [-11.0, -3.81, 9.95], [-8.8, -2.54, 11.87], [0.0, 2.54, 12.68], [-8.8, -2.54, 14.57], [0.0, 2.54, 15.38], [0.0, 0.0, 17.32], [-8.8, -2.54, 19.26], [0.0, 2.54, 20.06], [-8.8, -2.54, 21.96], [-11.0, -1.27, 22.78], [-0.01, -0.02, 24.69], [-8.8, -2.53, 26.62], [-10.9, -1.26, 27.47], [-0.0, 5.09, 7.35], [-2.2, 6.36, 7.94], [-2.2, 3.82, 9.95], [0.0, 5.08, 11.87], [-2.2, 6.35, 12.68], [0.0, 5.08, 14.57], [-2.2, 6.35, 15.38], [-2.2, 3.81, 17.32], [0.0, 5.08, 19.26], [-2.2, 6.35, 20.06], [0.0, 5.08, 21.96], [-2.21, 6.35, 22.78], [-2.17, 3.82, 24.71], [-0.07, 5.08, 26.86], [-2.56, 6.42, 27.51], [-3.3, 2.75, 42.82], [-1.47, 0.84, 40.83], [-3.3, 2.75, 38.88], [-1.47, 0.84, 36.98], [-3.3, 2.75, 35.11], [-1.49, 0.85, 33.26], [-3.34, 2.76, 31.38], [-1.59, 0.92, 29.59], [-3.3, -1.07, 42.82], [-1.47, 4.65, 40.83], [-3.3, -1.07, 38.88], [-1.47, 4.65, 36.98], [-3.3, -1.07, 35.11], [-1.46, 4.64, 33.24], [-3.26, -1.06, 31.38], [-1.25, 4.62, 29.64], [-6.97, 2.75, 42.82], [-5.14, 0.84, 40.83], [-6.97, 2.75, 38.88], [-5.14, 0.84, 36.98], [-6.97, 2.75, 35.11], [-5.14, 0.82, 33.24], [-7.02, 2.82, 31.41], [-5.34, 0.81, 29.64], [-6.97, -1.07, 42.82], [-5.14, 4.65, 40.83], [-6.97, -1.07, 38.88], [-5.14, 4.65, 36.98], [-6.97, -1.07, 35.11], [-5.12, 4.66, 33.26], [-6.96, -1.15, 31.45], [-5.01, 4.73, 29.59], [-10.64, 2.75, 42.82], [-8.81, 0.84, 40.83], [-10.64, 2.75, 38.88], [-8.8, 0.84, 36.98], [-10.64, 2.75, 35.11], [-8.8, 0.81, 33.24], [-10.58, 2.82, 31.41], [-8.8, 0.68, 29.62], [-10.64, -1.07, 42.82], [-8.81, -2.97, 40.83], [-10.64, -1.07, 38.88], [-8.8, -2.97, 36.98], [-10.64, -1.07, 35.11], [-8.8, -2.95, 33.33], [-10.65, -1.15, 31.46], [-8.81, -2.86, 29.58]], "largest_force_eV_per_A": 0.044}, "run_times": ["structure search with the learned potential PET-MAD and D3 (123 atoms): 121 s on 16 vCPUs (AMD EPYC).", "r²SCAN+rVV10 potentials and edges of a bulk crystal in our DFT code (5 atoms): 5 s on 16 vCPUs (AMD EPYC).", "HSE06 band edges of a bulk crystal in our DFT code (5 atoms): 12 s on 16 vCPUs (AMD EPYC).", "r²SCAN+rVV10 relaxation of a slab in our DFT code, 5 runs (48 to 123 atoms): 38 to 361 s each on 16 vCPUs (Intel Xeon).", "r²SCAN+rVV10 single point of a slab in our DFT code, 5 runs (48 to 123 atoms): 35 to 676 s each on 16 vCPUs (Intel Xeon)."]}